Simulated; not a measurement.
{"formula": "Y4GeBi2", "space_group": "I-42d", "property": "plasma frequency and Fermi velocity", "method": {"name": "r²SCAN+rVV10", "program": "The DFT code and BoltzTraP2 26.3.1", "known_error": "In our tests on 28 metals, its plasma frequencies missed the measured ones by 13% in the median and were mostly too high, most of all in the magnets Fe and FeSn, at 1.7 and 2.6 times the measured."}, "notes": ["BoltzTraP2 interpolated the bands from 150 irreducible k-points. The sums over the Fermi surface are at 300 K, without spin–orbit coupling. The plasma frequency is Drude's, unscreened. All electrons are taken to have one mean free path λ, which isn't calculated. Correlations that make electrons heavier are left out.", "These are the figures of the magnetic order that is given, and can change much with that order.", "The remaining notes are on the crystal's structure and ground state.", "r²SCAN+rVV10 can give a metal moments that are too large, or that the real one lacks, and can choose the wrong order."], "values": {"plasma_frequency_eV": 1.61, "rms_fermi_velocity_1e5_m_per_s": 2.89, "resistivity_times_mean_free_path_1e-16_ohm_m2": 58.1, "lowest_plasma_frequency_eV": 1.56, "highest_plasma_frequency_eV": 1.63, "resistivity_times_mean_free_path_along_best_axis_1e-16_ohm_m2": 54.7, "resistivity_times_mean_free_path_along_worst_axis_1e-16_ohm_m2": 66.3, "spin_polarisation_of_current_percent": 95}, "structure": {"cell": {"a": 9.067, "c": 9.438}, "sites": [["Y", "16e", 0.0703, 0.1934, 0.2949], ["Ge", "4a", 0, 0, 0], ["Bi", "8d", 0.3876, 0.25, 0.125]], "relaxed_in": "r²SCAN+rVV10", "starting_structure": "a guess, made by putting other elements into a structure that a learned potential had relaxed, and scaling its cell"}, "ground_state": {"method": "r²SCAN+rVV10", "program": "dft", "energy_above_hull_meV_per_atom": 49, "magnetic_order": "ferromagnetic"}, "notes_on_the_results": {"notes": ["The plasma frequency is 1.63 eV in the ab plane and 1.56 along c, with a root mean square of 1.61.", "The resistivity times λ is 54.7 × 10⁻¹⁶ Ω m² in the ab plane and 66.3 along c, with a harmonic mean of 58.1.", "The mean plasma frequency is 1.59 eV for the majority spin and 0.25 eV for the minority spin, which add in squares. In these sums the two spins have 0.30 and 0.02 states per eV and atom, with root-mean-square velocities of 2.97 and 1.67 × 10⁵ m/s. With one relaxation time, the current's spin polarisation is 95%, in favour of the majority spin."]}, "run_times": {"this_property": ["r²SCAN+rVV10 single point with band energies, 5 runs (14 atoms, 256 k-points, spin-polarised): from 35 s (bands at 27 k-points) to 2.0 min (bands at 320 k-points) on 16 vCPUs, summing to 5.8 min.", "BoltzTraP2, band interpolation and Boltzmann transport, 3 runs (14 atoms, 15 bands): from 3 s (27 irreducible k-points) to 4 s (150 irreducible k-points) on 4 vCPUs (AMD EPYC), summing to 11 s.", "Together these used 93 vCPU-minutes."]}}